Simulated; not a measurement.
{"series": "The 180° wall on (010), with the tetragonal pattern reversed and the polar layers in register, which is locally Pbca, moving so that the threefold oxygens pass through the cations' plane, into the next tetrahedron along c, with Ce in place of a cation, neutral, at (0, 0, 0) of the non-polar parent's cell, in a supercell of 168 sites", "what_changes": "the crystal", "about": "These values are gathered from the members' own records, and the series may have further members that aren't given here. A pair of members is compared in the methods that have both. The methods disagree on it if two put it in opposite orders, each by more than any stated margin, and it's otherwise too close to tell if one is within that margin. Signs are counted likewise. A percentage is null where the mean size is within the margin. Agreement between methods doesn't show that they're right.", "quantities": [{"quantity": "the defect's binding energy to the wall, in eV", "methods_and_checks": ["Plane-wave PAW DFT at 0 K in the DFT code. The structures are r²SCAN+rVV10's, and the other methods are single points on those, scaled to their own lattices. No measured binding energy was found. In cells of 1.5 to 2.25 times the area, those of 54 cases in wurtzites changed on average by 7% of their mean size (one more took another form), three in PbTiO₃ by 27% and nine in HfO₂ by 23%."], "members": [{"member": "HfO₂", "r²SCAN+rVV10": 0.018, "r²SCAN": 0.018, "PBEsol": 0.014, "LDA": 0.014, "HSE06": 0.012}, {"member": "Hf₀.₅Zr₀.₅O₂ (ordered, in planes that alternate along c)", "r²SCAN+rVV10": 0.018, "r²SCAN": 0.017, "PBEsol": 0.014, "LDA": 0.012, "HSE06": 0.015}, {"member": "ZrO₂", "r²SCAN+rVV10": 0.017, "r²SCAN": 0.017, "PBEsol": 0.014, "LDA": 0.012, "HSE06": 0.013}], "agreement": {"margin": 0.02, "all methods": {"on_each_member's_sign": {"agree": 0, "disagree": 0, "too_close_to_tell": 3}, "on_each_pair's_order": {"agree": 0, "disagree": 0, "too_close_to_tell": 3}}, "r²SCAN against r²SCAN+rVV10": {"on_each_member's_sign": {"agree": 0, "disagree": 0, "too_close_to_tell": 3}, "on_each_pair's_order": {"agree": 0, "disagree": 0, "too_close_to_tell": 3}, "mean_difference": -0.000333, "mean_absolute_difference_as_percent_of_the_mean_size": null, "mean_absolute_difference_in_changes_between_members_as_percent_of_their_mean_size": null}, "PBEsol against r²SCAN+rVV10": {"on_each_member's_sign": {"agree": 0, "disagree": 0, "too_close_to_tell": 3}, "on_each_pair's_order": {"agree": 0, "disagree": 0, "too_close_to_tell": 3}, "mean_difference": -0.00367, "mean_absolute_difference_as_percent_of_the_mean_size": null, "mean_absolute_difference_in_changes_between_members_as_percent_of_their_mean_size": null}, "LDA against r²SCAN+rVV10": {"on_each_member's_sign": {"agree": 0, "disagree": 0, "too_close_to_tell": 3}, "on_each_pair's_order": {"agree": 0, "disagree": 0, "too_close_to_tell": 3}, "mean_difference": -0.005, "mean_absolute_difference_as_percent_of_the_mean_size": null, "mean_absolute_difference_in_changes_between_members_as_percent_of_their_mean_size": null}, "HSE06 against r²SCAN+rVV10": {"on_each_member's_sign": {"agree": 0, "disagree": 0, "too_close_to_tell": 3}, "on_each_pair's_order": {"agree": 0, "disagree": 0, "too_close_to_tell": 3}, "mean_difference": -0.00433, "mean_absolute_difference_as_percent_of_the_mean_size": null, "mean_absolute_difference_in_changes_between_members_as_percent_of_their_mean_size": null}}}, {"quantity": "the barrier of the step through the defect, as the mean of its two directions, less the clean wall's, in eV", "methods_and_checks": ["Plane-wave PAW DFT at 0 K in the DFT code. The structures are r²SCAN+rVV10's, and the other methods are single points on those, scaled to their own lattices. These barriers are for a periodic cell, and none has been checked against a measurement. In AlN eight defects' effects on one changed by 100% of their mean size, on average, in a cell of twice the area."], "members": [{"member": "HfO₂", "r²SCAN+rVV10": 0.079, "r²SCAN": 0.094, "PBEsol": 0.078, "LDA": 0.065, "HSE06": 0.09}, {"member": "Hf₀.₅Zr₀.₅O₂ (ordered, in planes that alternate along c)", "r²SCAN+rVV10": 0.082, "r²SCAN": 0.097, "PBEsol": 0.083, "LDA": 0.069, "HSE06": 0.096}, {"member": "ZrO₂", "r²SCAN+rVV10": 0.079, "r²SCAN": 0.094, "PBEsol": 0.084, "LDA": 0.073, "HSE06": 0.097}], "agreement": {"margin": 0.02, "all methods": {"on_each_member's_sign": {"agree": 3, "disagree": 0}, "on_each_pair's_order": {"agree": 0, "disagree": 0, "too_close_to_tell": 3}}, "r²SCAN against r²SCAN+rVV10": {"on_each_member's_sign": {"agree": 3, "disagree": 0}, "on_each_pair's_order": {"agree": 0, "disagree": 0, "too_close_to_tell": 3}, "mean_difference": 0.015, "mean_absolute_difference_as_percent_of_the_mean_size": 18.8, "mean_absolute_difference_in_changes_between_members_as_percent_of_their_mean_size": null}, "PBEsol against r²SCAN+rVV10": {"on_each_member's_sign": {"agree": 3, "disagree": 0}, "on_each_pair's_order": {"agree": 0, "disagree": 0, "too_close_to_tell": 3}, "mean_difference": 0.00167, "mean_absolute_difference_as_percent_of_the_mean_size": 2.9, "mean_absolute_difference_in_changes_between_members_as_percent_of_their_mean_size": null}, "LDA against r²SCAN+rVV10": {"on_each_member's_sign": {"agree": 3, "disagree": 0}, "on_each_pair's_order": {"agree": 0, "disagree": 0, "too_close_to_tell": 3}, "mean_difference": -0.011, "mean_absolute_difference_as_percent_of_the_mean_size": 13.8, "mean_absolute_difference_in_changes_between_members_as_percent_of_their_mean_size": null}, "HSE06 against r²SCAN+rVV10": {"on_each_member's_sign": {"agree": 3, "disagree": 0}, "on_each_pair's_order": {"agree": 0, "disagree": 0, "too_close_to_tell": 3}, "mean_difference": 0.0143, "mean_absolute_difference_as_percent_of_the_mean_size": 17.9, "mean_absolute_difference_in_changes_between_members_as_percent_of_their_mean_size": null}}}, {"quantity": "the highest climb to pass the defect, in the harder direction, less the clean wall's barrier, in eV", "methods_and_checks": ["Plane-wave PAW DFT at 0 K in the DFT code. The structures are r²SCAN+rVV10's, and the other methods are single points on those, scaled to their own lattices. These barriers are for a periodic cell, and none has been checked against a measurement. In AlN eight defects' effects on one changed by 100% of their mean size, on average, in a cell of twice the area."], "members": [{"member": "HfO₂", "r²SCAN+rVV10": 0.107, "r²SCAN": 0.118, "PBEsol": 0.103, "LDA": 0.1, "HSE06": 0.11}, {"member": "Hf₀.₅Zr₀.₅O₂ (ordered, in planes that alternate along c)", "r²SCAN+rVV10": 0.11, "r²SCAN": 0.123, "PBEsol": 0.108, "LDA": 0.097, "HSE06": 0.118}, {"member": "ZrO₂", "r²SCAN+rVV10": 0.102, "r²SCAN": 0.114, "PBEsol": 0.105, "LDA": 0.095, "HSE06": 0.115}], "agreement": {"margin": 0.02, "all methods": {"on_each_member's_sign": {"agree": 3, "disagree": 0}, "on_each_pair's_order": {"agree": 0, "disagree": 0, "too_close_to_tell": 3}}, "r²SCAN against r²SCAN+rVV10": {"on_each_member's_sign": {"agree": 3, "disagree": 0}, "on_each_pair's_order": {"agree": 0, "disagree": 0, "too_close_to_tell": 3}, "mean_difference": 0.012, "mean_absolute_difference_as_percent_of_the_mean_size": 11.3, "mean_absolute_difference_in_changes_between_members_as_percent_of_their_mean_size": null}, "PBEsol against r²SCAN+rVV10": {"on_each_member's_sign": {"agree": 3, "disagree": 0}, "on_each_pair's_order": {"agree": 0, "disagree": 0, "too_close_to_tell": 3}, "mean_difference": -0.001, "mean_absolute_difference_as_percent_of_the_mean_size": 2.8, "mean_absolute_difference_in_changes_between_members_as_percent_of_their_mean_size": null}, "LDA against r²SCAN+rVV10": {"on_each_member's_sign": {"agree": 3, "disagree": 0}, "on_each_pair's_order": {"agree": 0, "disagree": 0, "too_close_to_tell": 3}, "mean_difference": -0.009, "mean_absolute_difference_as_percent_of_the_mean_size": 8.5, "mean_absolute_difference_in_changes_between_members_as_percent_of_their_mean_size": null}, "HSE06 against r²SCAN+rVV10": {"on_each_member's_sign": {"agree": 3, "disagree": 0}, "on_each_pair's_order": {"agree": 0, "disagree": 0, "too_close_to_tell": 3}, "mean_difference": 0.008, "mean_absolute_difference_as_percent_of_the_mean_size": 7.5, "mean_absolute_difference_in_changes_between_members_as_percent_of_their_mean_size": null}}}]}